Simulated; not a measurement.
{"formula": "Fr5PaO5", "space_group": "C2/m", "property": "orbital make-up of the electronic states", "method": {"name": "r²SCAN+rVV10, with Löwdin's projections of the states", "program": "our DFT code", "known_error": "In our tests on 61 crystals, our DFT code and VASP agreed within 0.05 eV on a centre and 1 point on a share nine times in ten, but another choice of orbitals often changes a share by 10 to 60% of itself, and typically moves a centre by 0.1 eV, or by 0.3 for an early metal's d and 0.7 for a metal's p."}, "notes": ["Our DFT code projects the states on free atoms' orbitals, made orthogonal by Löwdin's method, and our own script averages over energy, so counts and shares are approximate.", "A shell's centre is the mean energy of the middle 80% of its filled states, over all its element's atoms, and its marks are the means around their 10% and 90% points. Its count includes its share of the bonds, so a formally empty shell has one too.", "What a shell has below the lowest energy that is counted, as in the 2s bands of N, O and F, is left out, so its count can be short.", "Energies are from the valence-band top, and states are counted down to −12 eV. A shell may have gaps between its marks, so its centre is a mean and needn't be a level. Weight in a distant band can pull a mark far out, and the centre too.", "In reality the 5f states of Pa are much changed by spin–orbit coupling and by correlation, which are left out, so their figures are only a rough guide.", "The shares of the highest filled and the lowest empty state are means over any states that are degenerate with them. Those within 0.3 eV can differ, since a flatter band nearby can outweigh that state.", "The d shell of Pa is wide enough to take in part of the neighbours' states, so its weight in the filled states can be too high.", "The remaining notes are on the crystal's structure and ground state.", "Nearly all the compounds of Fr from which the hull is built are copies of like elements' compounds, so a missing competing phase is likelier than usual.", "Few compounds of Pa have been made, so a missing competing phase is likelier than usual.", "Where empty 5f levels set the gap, that in r²SCAN+rVV10 can be far narrower than a hybrid functional's, and we haven't tested it against measurement.", "With spin–orbit coupling a gap in r²SCAN+rVV10 is usually too narrow, so it needn't be nearer the real one than the gap without."], "caution": "Some of these results are doubtful; see the notes after them.", "structure": {"cell": {"a": 13.644, "b": 5.449, "c": 8.295, "beta": 109.93}, "sites": [["Fr", "2a", 0, 0, 0], ["Fr", "4i", 0.3209, 0, 0.1865], ["Fr", "4i", 0.3329, 0, 0.6741], ["Pa", "2c", 0, 0, 0.5], ["O", "2d", 0, 0.5, 0.5], ["O", "4i", 0.1088, 0, 0.7497], ["O", "4i", 0.1225, 0, 0.3971]], "relaxed_in": "r²SCAN+rVV10", "starting_structure": "a guess, made by putting other elements into another crystal's structure, with its cell estimated from like compounds, by learned potentials and a fit to DFT's volumes"}, "values": {"filled_shells": {"Pa 6d": {"electrons_per_atom": 1.8, "centre_eV": -2.16, "lower_mark_eV": -5.4, "upper_mark_eV": -1.2}, "Pa 5f": {"electrons_per_atom": 1.6, "centre_eV": -1.1, "lower_mark_eV": -2.0, "upper_mark_eV": -0.3}, "O 2p": {"electrons_per_atom": 5.0, "centre_eV": -1.27, "lower_mark_eV": -2.8, "upper_mark_eV": -0.2}}, "shares_within_0.3_eV_of_the_valence_band_top_percent": {"O 2p": 86, "Pa 5f": 3, "Pa 6d": 1, "the rest": 10}, "shares_within_0.3_eV_of_the_conduction_band_bottom_percent": {"O 2p": 4, "Pa 5f": 1, "the rest": 95}, "shares_of_the_highest_filled_state_percent": {"O 2p": 86, "Pa 5f": 3, "the rest": 11}, "shares_of_the_lowest_empty_state_percent": {"O 2p": 4, "the rest": 96}}, "ground_state": {"method": "r²SCAN+rVV10", "program": "our DFT code", "energy_above_hull_meV_per_atom": 0, "magnetic_order": "none"}, "repeats": [{"of": "the analysis of the shells", "report": ["Our own script projected VASP's r²SCAN+rVV10 states of our DFT code's structure on free atoms' orbitals, made orthogonal by Löwdin's method, so counts and shares are approximate.", "Filled states per atom, of the shells that this analysis covers, with their centre, and in brackets their mean energies around the 10% and the 90% mark: Pa 6d, 1.7 electrons at −2.18 eV (−5.61 to −1.19); Pa 5f, 1.6 electrons at −1.10 eV (−1.98 to −0.32); O 2p, 5.0 electrons at −1.27 eV (−2.82 to −0.24).", "Energies are from the valence-band top, and states are counted down to −12 eV. A shell may have gaps between its marks, and a little weight in a distant band can pull either one far out. The d shell of Pa is wide enough to take in part of its neighbours' states, so its count can be too high.", "In reality the 5f states of Pa are much changed by spin–orbit coupling and by correlation, which are left out, so their figures are only a rough guide."]}, {"of": "the analysis of the band edges", "report": ["Our own script projected VASP's r²SCAN+rVV10 states of our DFT code's structure on free atoms' orbitals, made orthogonal by Löwdin's method, so counts and shares are approximate.", "States within 0.3 eV of the valence-band top: 86% O 2p, 3% Pa 5f, 1% Pa 6d and 10% in other orbitals. The highest filled state itself is 86% O 2p, 3% Pa 5f and 11% in other orbitals.", "States within 0.3 eV of the conduction-band bottom: 4% O 2p, 1% Pa 5f and 95% in other orbitals. The lowest empty state itself is 4% O 2p and 96% in other orbitals.", "The analysis covers only Pa 6d, Pa 5f and O 2p, so any other shell, such as the s of Fr and Pa, counts among the other orbitals, however large its part.", "In reality the 5f states of Pa are much changed by spin–orbit coupling and by correlation, which are left out, so their figures are only a rough guide."]}], "notes_on_the_results": {"notes": ["The rest of the states lies in shells that aren't named, such as most elements' outer s, or in no orbital, as between the atoms. At the conduction-band bottom it is so large that the named shells are a poor description. Most metals' empty p shells aren't projected on, so their neighbours' counts and shares take in part of that weight."]}, "run_times": {"this_property": ["Our DFT code, r²SCAN+rVV10 single point with density of states (11 atoms, 100 k-points, 847-point k-mesh for the density of states): 64 s on 16 vCPUs (Intel Xeon)."]}}